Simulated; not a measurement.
{"film": "amorphous In–Zn oxide (In:Zn = 1:5)", "defect": "an added N₂ molecule", "series": "N₂ molecules in amorphous In–Zn oxide (In:Zn = 1:5), from site to site", "method": "Plane-wave PAW DFT in our DFT code, at the one k-point (¼, ¼, ¼) and at the film's own fixed lattice. r²SCAN found the structures, with the middle of a smooth cutoff at 330 eV in the searches and then at 540 eV. HSE06, DD-PBE0 and HISS are single points at those structures, at 510 eV. DD-PBE0 has 1/ε∞ = 0.253 of exact exchange, by the film's calculated ε∞, and HISS is a double range-separated hybrid. An even number of electrons was relaxed without spin, and then tested for a lower magnetic state in r²SCAN, but not in the hybrids. \"HSE06, relaxed\" is no single point, but has each structure converged again in HSE06. At each charge DFT relaxed starting structures about the site. Where a first round of those gave a form of the wanted sort, with an even number of electrons, a learned potential proposed more. The lowest form of that sort was taken, which needn't be the lowest in the cell. Where hops were searched, it then settled, step by step, into any lower minimum that it reaches with its charge kept, either over less than 0.2 eV or, if that minimum is no hop away, by a way no higher than its lowest hop. The film wasn't annealed about it. Only whole, neutral N₂ was searched. The first starts lay within about 3.5 Å of the chosen O, and were followed wherever they relaxed to. No dispersion correction was added, which would lower a molecule's energy in the film. Its turning and rattling are treated as harmonic vibrations, which is crude in a wide void. A formation energy counts from the free molecule at rest. The edges are from a 2×2×2 mesh through Γ. Electrons that spread over more than a quarter of the atoms are the band's, and give no value. Atoms' charges and spins, lengths and harmonic wavenumbers are r²SCAN's, the last with all but the defect's own atoms held. A free energy adds the ideal gases, those atoms' modes and an O₂'s spin states, less the chosen O's three modes for each O of the film that those atoms include or replace, and no other change in the film's vibrations or edges. To see whether the glass itself had relaxed, each of r²SCAN's forms was undone and relaxed, which can miss a gain. A form one hop away wasn't, and may include one. It's the end of a hop that was recorded, and others may end lower. In, Ga and Zn count as bonded to O, F or N within 2.65, 2.35 and 2.5 Å, and to Cl within 0.35 more. Two anions are bonded within 2.1 Å, or 2.3 with Cl. A metal's count of O leaves out an added O₂. Its bond to O is broken or made if it passes that length by 0.15 Å on both sides. Coordinates are in Å from the middle of the defect's anions, or from the O that has most of a lone hole, as are a form's distances to the chosen site and to other forms. The film's change leaves out any atom that is added or taken out, with its bonds.", "film's_making": "The film is modelled by 6 cubic, periodic and stoichiometric cells of 150 atoms, with no surface and no hydrogen of their own. A learned potential cooled each from a melt, at 30 K/ps from 1,900 to 700 K, at no pressure. Most compositions were cooled more slowly, but those like this one then tend to crystallise. 2 more of this film's cells were dropped for beginning to crystallise. r²SCAN relaxed the cells to zero pressure, though a cube keeps a shear stress of about 1 GPa, and aged them: it put a vacancy (neutral, and +2) or a proton at each O, or a hydride beside each metal atom, relaxed, undid that and relaxed again, and kept any form that was over 0.04 eV lower with no O–O or metal–metal bond. A wider search can still find lower ones. A sputtered or ALD film isn't made so, and its structure may differ.", "known_errors": "At 30 sites of ten such defects in three compositions, r²SCAN's search was repeated with up to twice the starts and other random shakes. Of their 55 forms, 51 kept their energy within 0.05 eV. The other four differed by 0.3 to 0.5 eV (20 to 35% of r²SCAN's mean gap), two each way, so a search can miss a lower form. In cells four times as large, relaxed again in r²SCAN at the lower cutoff and with no new search, 55 formation energies moved by 0.13 eV, and 39 levels by 0.12 (root mean squares; both about 9% of that gap). Those of charged added O, of two holes and of two trapped electrons moved by up to 0.5. At the same structures, 16 r²SCAN levels differed in VASP by 0.04 eV, and 47 formation energies by 0.08 (root mean squares; 3 and 6% of that gap).", "lab_check": "No energy or level of this defect in an amorphous film was compared with a measurement, so those and their trends with composition are unchecked.", "cell": {"atoms": "In12 Zn60 O78", "side_Å": 12.29, "film's_density_g/cm³": 5.92}, "site": "cell 4, site 77, an O that was chosen beside its cell's widest void", "cell's_gap_eV": {"r²SCAN": 0.86, "HSE06": 1.97, "DD-PBE0": 2.69, "HISS": 2.86, "HSE06, relaxed": 2.02}, "charges": [{"charge": "0", "starting_structures": "27", "it_is": "an N₂ molecule", "bonds": ["N–N at 1.097 Å"], "its_anions": [{"atom": "N", "its_metals_(and_how_many_O_each_has)": "none", "Bader_charge_e": -0.02}, {"atom": "N", "its_metals_(and_how_many_O_each_has)": "none", "Bader_charge_e": -0.07}], "from_the_chosen_site_Å": 2.87, "film's_change": {"furthest_move": "O by 1.87 Å", "move_over_0.5_Å": "6 O and 5 Zn", "bonds_broken": "10 Zn–O", "bonds_made": "2 In–O and 5 Zn–O"}, "atoms_within_3.5_Å_xyz": "N -0.12 -0.28 -0.45; N 0.12 0.28 0.45; O 1.52 1.01 -1.92; O -1.18 -1.14 2.25; Zn 0.16 -2.50 1.50; O -2.18 0.96 -1.78; Zn -1.37 2.53 -1.06; In 1.98 -0.96 -2.23; O -0.52 -3.12 -0.20; O -1.95 2.24 1.16; O 2.38 -2.11 -0.39; Zn -2.81 -1.18 1.23; Zn 2.95 -0.99 1.09; In -1.57 0.91 2.79; O 2.43 2.35 0.73; Zn 1.69 2.81 -1.13", "its_own_atoms'_wavenumbers_cm⁻¹": [2360, 243, 228, 176, 139, 69], "formation_energy_eV": {"r²SCAN": 1.41, "HSE06": 1.92, "DD-PBE0": 1.89, "HISS": 1.66, "HSE06, relaxed": 1.92}, "to_add_for_a_free_energy_eV": {"against": "1 bar of N₂"}}], "notes": ["At charge 0, this is the form into which it settled while its hops were searched, 0.05 eV under the first search's lowest in r²SCAN.", "At charge 0, the film doesn't go back once the defect is undone, but in r²SCAN stays 0.64 eV over where it began."], "note_on_the_runs": "A run of rough relaxations has up to four, with the time of all and the steps of the longest.", "run_times": ["rough r²SCAN relaxations of a search, in our DFT code, 9 runs (150 to 152 atoms): 82 to 919 s each on 4 vCPUs (AMD EPYC, AMD EPYC 9755, Intel Xeon).", "relaxations with a learned potential, and not DFT (152 atoms): 7 s on one shared H100.", "r²SCAN relaxation and single point, in our DFT code, 4 runs (150 to 152 atoms): 178 to 467 s each on 8 vCPUs (AMD EPYC, AMD EPYC 9755, Intel Xeon).", "single points in HSE06, DD-PBE0, HISS, with the search for lower states, in our DFT code, 2 runs (152 atoms): 36 to 40 s each on one H100.", "HSE06 relaxation and single point, in our DFT code, 2 runs (152 atoms): 21 to 25 s each on one H100.", "r²SCAN force constants by finite differences, in our DFT code, 3 runs (150 to 152 atoms): 384 to 580 s each on 8 vCPUs (AMD EPYC 9755, Intel Xeon).", "the molecule N₂ in each method, with its modes, in our DFT code (2 atoms): 181 s on 8 vCPUs (AMD EPYC).", "rough r²SCAN relaxations of a search, in our DFT code (150 atoms): 9 s on one H200.", "r²SCAN relaxation and single point, in our DFT code (150 atoms): 10 s on one H200.", "single points in HSE06, DD-PBE0, HISS, with the search for lower states, in our DFT code (150 atoms): 34 s on one H200.", "HSE06 relaxation and single point, in our DFT code (150 atoms): 20 s on one H200.", "single points in r²SCAN, HSE06, DD-PBE0, HISS, with the search for lower states, in our DFT code (150 atoms): 89 s on one H200.", "single points in HSE06, with the search for lower states, in our DFT code (150 atoms): 38 s on one H200."]}